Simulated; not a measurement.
{"material": "amorphous Si₉₄Ti₆ oxynitride with 14% N", "family": "silicate, aluminate and oxynitride glasses", "design": {"Al": 0, "Mg": 0, "Sr": 0, "La": 0, "Y": 0, "Sc": 0, "Ta": 0, "Ti": 6, "nitrogen": 14}, "nominal_atomic_percent": {"Si": 32.76, "Ti": 2.09, "O": 56.03, "N": 9.12}, "method": "One small cell of this glass, which a learned potential quenched from the melt. r²SCAN in the DFT code relaxed the atoms without spin, in a cell whose volume the potential had set, and HSE06 was run on the result. A gap lies between a cell's highest filled and lowest empty levels at Γ, so tail and defect states count. The formation energy is from the elements' crystals and O₂ and N₂ molecules, with no correction. The quench is many orders of magnitude faster than any real melt's, and the glass has no hydrogen or pores, so a deposited film may be denser or lighter. This composition may crystallise, unmix or lose nitrogen when it is really melted.", "check_against_measurements": "None of these values has been checked against measurements.", "atoms_in_the_cell": {"N": 6, "O": 45, "Si": 26, "Ti": 1}, "shows_crystalline_order": false, "formation_energy_ev_per_atom": -2.642, "r2scan_gap_ev": 3.303, "hse06_gap_ev": 4.488, "relaxation": {"converged": true, "steps": 6, "energy_change_ev": -0.078, "largest_force_left_ev_per_angstrom": 0.041}, "structure_from_the_learned_potential": {"cubic_cell_side_angstrom": 10.348, "positions_angstrom": {"N": [[0.915, 4.673, 9.189], [8.946, 5.943, 7.917], [5.442, 2.65, 6.985], [9.118, 5.462, 5.077], [7.595, 8.868, 8.487], [6.663, 9.696, 3.509]], "O": [[9.151, 0.268, 9.823], [0.345, 1.846, 2.947], [2.091, 8.084, 1.032], [10.023, 9.714, 7.522], [0.938, 9.688, 2.813], [9.882, 3.109, 0.781], [4.274, 9.072, 2.288], [4.834, 8.816, 9.68], [6.739, 5.093, 4.088], [9.787, 6.579, 0.087], [8.715, 5.527, 2.284], [0.948, 5.042, 1.553], [4.629, 4.867, 8.328], [4.012, 1.935, 9.133], [2.555, 7.76, 3.658], [8.34, 1.255, 1.799], [2.597, 0.256, 0.077], [5.552, 0.129, 7.886], [1.436, 2.109, 8.595], [0.145, 3.852, 6.834], [3.865, 9.668, 4.863], [8.313, 7.663, 3.763], [10.203, 7.857, 5.724], [0.204, 7.231, 2.625], [0.803, 7.35, 8.234], [5.005, 7.282, 4.403], [6.359, 6.632, 8.54], [9.256, 0.222, 4.383], [2.05, 8.978, 6.66], [7.989, 1.188, 7.602], [7.886, 3.657, 6.686], [4.585, 4.906, 5.538], [2.201, 2.89, 0.534], [6.63, 0.19, 0.027], [7.117, 1.522, 5.196], [8.276, 8.979, 1.449], [7.617, 7.444, 6.235], [4.436, 6.484, 0.203], [8.593, 3.282, 3.321], [3.308, 0.94, 6.811], [6.239, 5.027, 0.369], [4.677, 5.379, 2.709], [2.775, 3.78, 7.061], [1.474, 0.61, 5.015], [6.398, 7.266, 1.972]], "Si": [[2.679, 10.21, 5.818], [5.468, 6.052, 1.447], [1.469, 8.185, 2.536], [5.231, 5.667, 4.244], [9.116, 4.715, 6.634], [4.393, 4.064, 6.933], [8.839, 7.16, 5.18], [1.369, 3.605, 7.878], [5.412, 5.704, 9.432], [7.349, 8.408, 2.693], [7.654, 0.351, 4.261], [8.11, 0.062, 0.709], [9.391, 2.441, 2.178], [2.535, 1.737, 9.776], [4.037, 8.461, 3.801], [0.586, 8.453, 7.053], [10.324, 6.131, 8.959], [7.115, 2.243, 6.672], [10.053, 6.103, 1.617], [4.561, 1.376, 7.706], [0.935, 3.904, 0.404], [7.685, 7.224, 7.85], [8.292, 4.832, 3.698], [6.129, 9.594, 9.121], [0.428, 0.483, 3.806], [8.706, 10.223, 8.295]], "Ti": [[3.532, 9.094, 0.615]]}}, "structure_relaxed_by_dft": {"cubic_cell_side_angstrom": 10.348, "positions_angstrom": {"N": [[0.929, 4.674, 9.18], [8.959, 5.946, 7.892], [5.442, 2.636, 6.997], [9.11, 5.443, 5.078], [7.605, 8.861, 8.499], [6.649, 9.669, 3.54]], "O": [[9.172, 0.256, 9.836], [0.333, 1.846, 2.945], [2.102, 8.094, 1.022], [10.017, 9.707, 7.523], [0.921, 9.695, 2.804], [9.902, 3.127, 0.795], [4.247, 9.079, 2.282], [4.817, 8.835, 9.683], [6.745, 5.122, 4.04], [9.786, 6.571, 0.069], [8.732, 5.512, 2.258], [0.98, 5.067, 1.543], [4.652, 4.849, 8.345], [4.007, 1.934, 9.127], [2.542, 7.764, 3.647], [8.337, 1.261, 1.796], [2.578, 0.294, 0.123], [5.551, 0.118, 7.885], [1.443, 2.12, 8.598], [0.157, 3.84, 6.829], [3.843, 9.668, 4.856], [8.311, 7.634, 3.768], [10.187, 7.849, 5.737], [0.201, 7.25, 2.595], [0.803, 7.356, 8.244], [4.992, 7.284, 4.397], [6.367, 6.628, 8.54], [9.243, 0.216, 4.381], [2.043, 8.97, 6.651], [7.992, 1.179, 7.622], [7.89, 3.644, 6.682], [4.644, 4.914, 5.55], [2.227, 2.923, 0.534], [6.643, 0.194, 0.007], [7.117, 1.521, 5.204], [8.256, 8.995, 1.462], [7.595, 7.437, 6.232], [4.441, 6.482, 0.212], [8.584, 3.282, 3.317], [3.297, 0.924, 6.816], [6.257, 5.032, 0.375], [4.656, 5.379, 2.706], [2.797, 3.78, 7.059], [1.455, 0.608, 5.025], [6.388, 7.259, 1.982]], "Si": [[2.661, 10.206, 5.811], [5.462, 6.035, 1.45], [1.467, 8.205, 2.52], [5.232, 5.672, 4.228], [9.124, 4.7, 6.635], [4.413, 4.07, 6.937], [8.829, 7.141, 5.193], [1.381, 3.601, 7.872], [5.419, 5.705, 9.45], [7.345, 8.395, 2.7], [7.636, 0.342, 4.271], [8.112, 0.072, 0.708], [9.388, 2.445, 2.171], [2.538, 1.755, 9.789], [4.019, 8.461, 3.798], [0.581, 8.446, 7.055], [10.328, 6.123, 8.948], [7.117, 2.228, 6.682], [10.074, 6.106, 1.598], [4.554, 1.364, 7.713], [0.953, 3.92, 0.407], [7.679, 7.23, 7.843], [8.298, 4.84, 3.678], [6.125, 9.583, 9.125], [0.411, 0.488, 3.808], [8.714, 10.214, 8.315]], "Ti": [[3.524, 9.129, 0.616]]}}, "run_times": ["a learned potential's quench at 7 K/ps in LAMMPS, 4 melts to a run, 4 runs (396 to 399 atoms): 4,044 to 4,147 s each on 4 vCPUs (AMD EPYC).", "a learned potential's quench of 6 small cells in LAMMPS (83 atoms): 198 s on 4 vCPUs (AMD EPYC).", "r²SCAN relaxation, 6 runs (78 to 83 atoms): 34 to 88 s each on 16 vCPUs (Intel Xeon).", "r²SCAN single point, 6 runs (78 to 83 atoms): 8 to 13 s each on 16 vCPUs (Intel Xeon).", "HSE06 single point, 6 runs (78 to 83 atoms): 18 to 32 s each on 16 vCPUs (Intel Xeon)."]}